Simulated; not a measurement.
{"formula": "V9S8", "space_group": "P1", "property": "magnetic ordering temperature, exchange couplings and magnons", "method": {"name": "r²SCAN linear response, with a classical Monte Carlo", "program": "The DFT code and UppASD 6.0.2"}, "notes": ["The spins are turned slightly, with all the electrons free to relax, and the energy is mapped on E = −Σ J e·e over pairs of unit vectors, so a positive J favours parallel spins.", "The Curie–Weiss temperature is much rougher than an ordering temperature, and can have the wrong sign where couplings compete.", "A coupling's neighbours are the number of such pairs that an atom of its first site has, on average.", "An element's sites are numbered as they come in the structure.", "The remaining notes are on the crystal's structure and ground state.", "r²SCAN can choose the wrong magnetic order, or give one to a crystal that really has none."], "caution": "Some of these results are doubtful; see the notes after them.", "values": {"neel_temperature_K": 758, "mean_field_temperature_K": 1540, "curie_weiss_temperature_K": -1670, "model_keeps_the_order": true, "magnon_bandwidth_meV": 593, "fastest_magnon_speed_km_per_s": 76, "slowest_magnon_speed_km_per_s": 45, "mean_spins_with_what_they_induce_μB": {"V1": 1.96, "V2": 1.89, "V3": 2.03, "V4": 2.0, "V5": 1.62, "V6": 1.84, "V7": 1.97, "V8": 1.87, "V9": 1.56}, "chief_couplings": [{"pair": "V5–V6", "distance_Å": 2.51, "neighbours": 1, "spins": "opposed", "J_meV": -165.4}, {"pair": "V6–V9", "distance_Å": 2.56, "neighbours": 1, "spins": "opposed", "J_meV": -137.1}, {"pair": "V1–V5", "distance_Å": 2.6, "neighbours": 1, "spins": "opposed", "J_meV": -186.7}, {"pair": "V4–V5", "distance_Å": 2.6, "neighbours": 1, "spins": "opposed", "J_meV": -109.5}, {"pair": "V4–V9", "distance_Å": 2.6, "neighbours": 1, "spins": "opposed", "J_meV": -108.5}, {"pair": "V1–V9", "distance_Å": 2.64, "neighbours": 1, "spins": "opposed", "J_meV": -155.7}, {"pair": "V8–V9", "distance_Å": 2.64, "neighbours": 1, "spins": "opposed", "J_meV": -77.0}, {"pair": "V7–V9", "distance_Å": 2.64, "neighbours": 1, "spins": "opposed", "J_meV": -80.8}, {"pair": "V1–V2", "distance_Å": 2.76, "neighbours": 1, "spins": "opposed", "J_meV": -97.2}, {"pair": "V3–V4", "distance_Å": 2.79, "neighbours": 1, "spins": "opposed", "J_meV": -88.6}, {"pair": "V3–V7", "distance_Å": 3.11, "neighbours": 1, "spins": "opposed", "J_meV": -56.4}, {"pair": "V4–V6", "distance_Å": 3.3, "neighbours": 1, "spins": "opposed", "J_meV": -26.8}, {"pair": "V1–V3", "distance_Å": 2.75, "neighbours": 1, "spins": "opposed", "J_meV": -78.0}]}, "structure": {"cell": {"a": 6.947, "b": 6.458, "c": 6.728, "alpha": 88.11, "beta": 75.08, "gamma": 74.64}, "sites": [["V", "1a", 0, 0, 0], ["V", "1a", 0.0207, 0.6433, 0.2393], ["V", "1a", 0.1453, 0.8147, 0.6089], ["V", "1a", 0.1752, 0.4517, 0.8481], ["V", "1a", 0.3626, 0.7282, 0.9238], ["V", "1a", 0.4865, 1.038, 0.0081], ["V", "1a", 0.5304, 0.6465, 0.2426], ["V", "1a", 0.6465, 0.819, 0.6034], ["V", "1a", 0.8101, 0.7211, 0.9191], ["S", "1a", 0.203, 0.9343, 0.2609], ["S", "1a", 0.3031, 0.0691, 0.7361], ["S", "1a", 0.3632, 0.4104, 0.1227], ["S", "1a", 0.4692, 0.5412, 0.5938], ["S", "1a", 0.6993, 0.9294, 0.2544], ["S", "1a", 0.7927, 0.0637, 0.744], ["S", "1a", 0.8723, 0.3952, 0.1158], ["S", "1a", 0.9733, 0.5381, 0.5865]], "relaxed_in": "r²SCAN", "starting_structure": "a guess, made by putting other elements into another crystal's structure, and relaxing or resizing it with learned potentials"}, "ground_state": {"method": "r²SCAN", "program": "dft", "energy_above_hull_meV_per_atom": 139, "magnetic_order": "antiferromagnetic"}, "notes_on_the_results": {"notes": ["In this calculation it is an insulator, with a gap of 0.15 eV. That is judged on a k-mesh, between whose points so narrow a gap may close.", "All of one atom's couplings add up to: V1 +471, V2 +238, V3 +209, V4 +470, V5 +546, V6 +340, V7 +258, V8 +269, V9 +465 meV. In such a sum each counts as positive where it favours this order. The model fades them out between 7 and 14 Å, and each sum is of the faded ones, though the chief couplings are given whole. Couplings that aren't listed change these sums markedly. In the model, parallel spins lie 407 meV per spin above this order, with the structure held.", "In the model this order is stable against every small turn, so no spiral, canting or other order lies lower.", "The magnons are from linear spin-wave theory without anisotropy. The highest magnons lie above this calculation's gap of about 0.15 eV, though the theory assumes that they lie far below the electrons' own excitations. So their bandwidth may be far too high.", "The response is on a k-mesh of 60 points, with a smearing of 0.05 eV. The DFT code warned that this smearing is too wide for a gap on that mesh, so the couplings may be far from those at 0 K.", "With the same couplings, quantum spins that all had one S would have mean-field and Curie–Weiss temperatures (S + 1)/S times as large as these classical ones. But the model's moments differ in size, and if the real spins do too, no such factor holds.", "The remaining notes are on the crystal's structure and ground state.", "The crystal's relaxation moved far from the starting structure.", "Calculated moments can open a gap as narrow as this crystal's in one that is really a metal, as r²SCAN's do in TaSe₂, though a real gap may also be wider."]}, "run_times": {"this_property": ["r²SCAN single point (34 atoms, 32 k-points, spin-polarised, light settings): 96 s on 16 vCPUs (AMD EPYC).", "r²SCAN single point with exchange couplings (34 atoms, 60 k-points, spin-polarised): 42 min on 60 vCPUs (Intel Xeon).", "UppASD, classical Heisenberg Monte Carlo temperature scan with the model's ground state and spin waves (18 spins and 3,314 couplings per cell, supercells of some thousands of spins): 6.3 min on 2 vCPUs (AMD EPYC).", "Together these used 43 vCPU-hours."]}}